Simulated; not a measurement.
{"material": "amorphous Si₆₀Sr₄₀ oxynitride with 37% N", "family": "silicate, aluminate and oxynitride glasses", "design": {"Al": 0, "Mg": 0, "Sr": 40, "La": 0, "Y": 0, "Sc": 0, "Ta": 0, "Ti": 0, "nitrogen": 37}, "nominal_atomic_percent": {"Si": 25.53, "Sr": 17.02, "O": 36.19, "N": 21.26}, "method": "One small cell of this glass, which a learned potential quenched from the melt. r²SCAN in the DFT code relaxed the atoms without spin, in a cell whose volume the potential had set, and HSE06 was run on the result. A gap lies between a cell's highest filled and lowest empty levels at Γ, so tail and defect states count. The formation energy is from the elements' crystals and O₂ and N₂ molecules, with no correction. The quench is many orders of magnitude faster than any real melt's, and the glass has no hydrogen or pores, so a deposited film may be denser or lighter. This composition may crystallise, unmix or lose nitrogen when it is really melted.", "check_against_measurements": "None of these values has been checked against measurements.", "atoms_in_the_cell": {"N": 16, "O": 29, "Si": 20, "Sr": 13}, "shows_crystalline_order": false, "formation_energy_ev_per_atom": -2.394, "r2scan_gap_ev": 3.029, "hse06_gap_ev": 3.9, "relaxation": {"converged": true, "steps": 5, "energy_change_ev": -0.147, "largest_force_left_ev_per_angstrom": 0.054}, "structure_from_the_learned_potential": {"cubic_cell_side_angstrom": 10.411, "positions_angstrom": {"N": [[5.912, 9.377, 0.804], [4.037, 0.01, 2.662], [2.379, 5.396, 3.079], [6.556, 4.107, 9.909], [5.406, 1.107, 4.866], [8.13, 10.241, 5.34], [6.372, 6.719, 0.725], [3.829, 7.678, 1.876], [7.047, 4.406, 1.934], [0.993, 4.238, 9.89], [5.388, 3.642, 7.242], [4.217, 5.1, 0.921], [3.631, 2.75, 3.249], [1.827, 3.689, 5.161], [0.178, 9.78, 5.221], [9.083, 5.523, 0.294]], "O": [[2.617, 0.782, 4.888], [1.425, 1.556, 9.951], [6.948, 4.776, 5.127], [10.358, 4.522, 6.433], [9.899, 2.069, 5.561], [6.29, 9.229, 3.605], [2.431, 9.423, 6.834], [5.746, 9.172, 6.251], [9.779, 4.024, 3.721], [9.536, 1.089, 3.168], [6.172, 1.537, 8.747], [1.549, 6.453, 0.804], [8.715, 7.816, 1.748], [8.928, 7.474, 4.859], [2.5, 8.668, 4.202], [0.207, 7.057, 9.118], [3.561, 2.978, 9.351], [6.563, 1.083, 2.164], [1.662, 2.966, 7.673], [8.9, 2.658, 0.5], [5.698, 6.239, 6.819], [4.355, 7.945, 9.535], [4.291, 4.894, 4.975], [9.134, 8.332, 7.24], [1.591, 9.274, 1.81], [8.044, 3.383, 7.875], [8.142, 7.83, 9.502], [9.979, 9.735, 9.362], [2.403, 5.633, 7.182]], "Si": [[3.042, 6.048, 1.69], [6.346, 10.113, 5.078], [8.046, 4.035, 0.55], [5.89, 5.062, 0.858], [9.567, 8.295, 8.817], [5.717, 10.117, 2.288], [3.076, 4.169, 4.02], [6.53, 3.124, 8.413], [1.897, 9.788, 5.357], [8.082, 6.961, 0.536], [5.075, 7.925, 0.609], [1.611, 4.344, 6.727], [9.556, 0.674, 4.708], [5.589, 4.783, 6.034], [2.973, 9.053, 2.584], [3.963, 1.244, 3.936], [9.164, 8.843, 5.658], [0.389, 5.732, 10.214], [1.962, 2.986, 9.354], [0.105, 3.549, 5.043]], "Sr": [[6.994, 6.699, 3.519], [3.821, 7.476, 6.076], [3.999, 1.618, 7.117], [6.274, 9.46, 8.612], [0.629, 2.886, 1.841], [4.192, 5.394, 8.799], [0.346, 7.145, 3.089], [9.747, 1.899, 8.469], [4.744, 2.326, 0.912], [7.372, 2.787, 3.785], [8.294, 5.7, 7.034], [2.021, 9.364, 9.786], [8.624, 10.393, 1.223]]}}, "structure_relaxed_by_dft": {"cubic_cell_side_angstrom": 10.411, "positions_angstrom": {"N": [[5.895, 9.393, 0.803], [4.027, 0.006, 2.665], [2.362, 5.388, 3.069], [6.542, 4.085, 9.895], [5.398, 1.098, 4.875], [8.135, 10.259, 5.329], [6.368, 6.734, 0.707], [3.808, 7.673, 1.86], [7.056, 4.422, 1.924], [1.005, 4.228, 9.875], [5.389, 3.628, 7.215], [4.215, 5.08, 0.926], [3.641, 2.757, 3.25], [1.834, 3.711, 5.16], [0.19, 9.801, 5.212], [9.073, 5.523, 0.257]], "O": [[2.614, 0.796, 4.894], [1.406, 1.555, 9.978], [6.947, 4.808, 5.149], [10.353, 4.501, 6.452], [9.897, 2.092, 5.539], [6.297, 9.224, 3.617], [2.419, 9.42, 6.838], [5.773, 9.167, 6.27], [9.807, 4.055, 3.713], [9.551, 1.105, 3.156], [6.199, 1.516, 8.711], [1.549, 6.452, 0.794], [8.725, 7.829, 1.71], [8.952, 7.501, 4.846], [2.526, 8.672, 4.237], [0.22, 7.08, 9.116], [3.56, 2.937, 9.379], [6.57, 1.077, 2.19], [1.677, 2.943, 7.679], [8.896, 2.662, 0.484], [5.666, 6.236, 6.851], [4.347, 7.949, 9.535], [4.295, 4.926, 4.97], [9.161, 8.35, 7.229], [1.559, 9.243, 1.877], [8.047, 3.369, 7.864], [8.135, 7.821, 9.466], [9.958, 9.729, 9.375], [2.395, 5.613, 7.214]], "Si": [[3.043, 6.033, 1.685], [6.335, 10.109, 5.085], [8.032, 4.028, 0.528], [5.884, 5.076, 0.851], [9.567, 8.294, 8.805], [5.717, 10.115, 2.302], [3.088, 4.178, 4.019], [6.532, 3.105, 8.375], [1.914, 9.806, 5.366], [8.076, 6.968, 0.511], [5.063, 7.936, 0.61], [1.608, 4.332, 6.741], [9.566, 0.697, 4.698], [5.576, 4.804, 6.04], [2.973, 9.038, 2.613], [3.962, 1.25, 3.937], [9.178, 8.871, 5.652], [0.394, 5.723, 10.2], [1.964, 2.96, 9.358], [0.112, 3.575, 5.037]], "Sr": [[7.016, 6.685, 3.507], [3.794, 7.466, 6.091], [4.025, 1.63, 7.1], [6.266, 9.458, 8.613], [0.639, 2.874, 1.844], [4.196, 5.34, 8.807], [0.357, 7.129, 3.067], [9.743, 1.915, 8.438], [4.796, 2.334, 0.912], [7.326, 2.808, 3.788], [8.274, 5.677, 7.061], [1.992, 9.305, 9.89], [8.602, 0.009, 1.231]]}}, "run_times": ["a learned potential's quench at 7 K/ps in LAMMPS, 4 melts to a run, 4 runs (397 to 404 atoms): 2,644 to 3,862 s each on 4 vCPUs (AMD EPYC, Intel Xeon).", "a learned potential's quench of 6 small cells in LAMMPS (82 atoms): 205 s on 4 vCPUs (AMD EPYC).", "r²SCAN relaxation, 6 runs (78 to 82 atoms): 17 to 93 s each on 16 vCPUs (AMD EPYC, Intel Xeon).", "r²SCAN single point, 6 runs (78 to 82 atoms): 7 to 28 s each on 16 vCPUs (AMD EPYC, Intel Xeon).", "HSE06 single point, 6 runs (78 to 82 atoms): 12 to 22 s each on 16 vCPUs (AMD EPYC, Intel Xeon)."]}